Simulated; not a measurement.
{"series": "O replaced by 2 X (0.9 per nm², or 1/6 for each (1×1) cell of the unreconstructed face), on bare rutile GeO₂(110)", "what_changes": "the halogen X", "about": "These values are gathered from the members' own records, and the series may have further members that aren't given here. A pair of members is compared in the methods that have both. The methods disagree on it if two put it in opposite orders, each by more than any stated margin, and it's otherwise too close to tell if one is within that margin. Signs are counted likewise. A percentage is null where the mean size is within the margin. Agreement between methods doesn't show that they're right.", "quantities": [{"quantity": "the mean energy of O(surface) + 2 HX(g) → 2 X(surface) + H₂O(g), in eV", "methods_and_checks": ["r²SCAN+rVV10, on the lowest structures that a search on learned potentials and DFT's relaxations found. A mean or a change counts from the starting surface. RPBE, rev-vdW-DF2 and HSE06 are single points on the r²SCAN+rVV10 structures and lattice, and of those only rev-vdW-DF2 has dispersion. The cell keeps the untreated lattice, so a modified layer can be strained. Energies have no zero-point, thermal or spin–orbit terms, and none is a barrier. These values haven't been checked against measurements."], "members": [{"member": "F", "note": "The added atoms lie on the surface, and break none of its back bonds.", "r²SCAN+rVV10": -1.68, "RPBE": -1.01, "rev-vdW-DF2": -1.34, "HSE06": -1.38}, {"member": "Cl", "note": "The added atoms lie on the surface, and break none of its back bonds.", "r²SCAN+rVV10": -1.26, "RPBE": -0.45, "rev-vdW-DF2": -1.08, "HSE06": -0.93}, {"member": "Br", "note": "The added atoms lie on the surface, and break none of its back bonds.", "r²SCAN+rVV10": -1.32, "RPBE": -0.45, "rev-vdW-DF2": -1.16, "HSE06": -0.94}], "agreement": {"margin": 0.03, "all methods": {"on_each_member's_sign": {"agree": 3, "disagree": 0}, "on_each_pair's_order": {"agree": 2, "disagree": 0, "too_close_to_tell": 1}}, "RPBE against r²SCAN+rVV10": {"on_each_member's_sign": {"agree": 3, "disagree": 0}, "on_each_pair's_order": {"agree": 2, "disagree": 0, "too_close_to_tell": 1}, "mean_difference": 0.783, "mean_absolute_difference_as_percent_of_the_mean_size": 55.2, "mean_absolute_difference_in_changes_between_members_as_percent_of_their_mean_size": 47.6}, "rev-vdW-DF2 against r²SCAN+rVV10": {"on_each_member's_sign": {"agree": 3, "disagree": 0}, "on_each_pair's_order": {"agree": 3, "disagree": 0}, "mean_difference": 0.227, "mean_absolute_difference_as_percent_of_the_mean_size": 16.0, "mean_absolute_difference_in_changes_between_members_as_percent_of_their_mean_size": 42.9}, "HSE06 against r²SCAN+rVV10": {"on_each_member's_sign": {"agree": 3, "disagree": 0}, "on_each_pair's_order": {"agree": 2, "disagree": 0, "too_close_to_tell": 1}, "mean_difference": 0.337, "mean_absolute_difference_as_percent_of_the_mean_size": 23.7, "mean_absolute_difference_in_changes_between_members_as_percent_of_their_mean_size": 19.0}}}, {"quantity": "the rise of the vacuum level over the slab's inside, in eV", "methods_and_checks": ["r²SCAN+rVV10, on the lowest structures that a search on learned potentials and DFT's relaxations found. A mean or a change counts from the starting surface. RPBE, rev-vdW-DF2 and HSE06 are single points on the r²SCAN+rVV10 structures and lattice, and of those only rev-vdW-DF2 has dispersion. The cell keeps the untreated lattice, so a modified layer can be strained. Energies have no zero-point, thermal or spin–orbit terms, and none is a barrier. These values haven't been checked against measurements."], "members": [{"member": "F", "r²SCAN+rVV10": 0.24, "RPBE": 0.24, "rev-vdW-DF2": 0.23, "HSE06": 0.25}, {"member": "Cl", "r²SCAN+rVV10": 0.01, "RPBE": 0.04, "rev-vdW-DF2": 0.0, "HSE06": 0.01}, {"member": "Br", "r²SCAN+rVV10": -0.07, "RPBE": -0.05, "rev-vdW-DF2": -0.11, "HSE06": -0.08}], "agreement": {"margin": 0.03, "all methods": {"on_each_member's_sign": {"agree": 2, "disagree": 0, "too_close_to_tell": 1}, "on_each_pair's_order": {"agree": 3, "disagree": 0}}, "RPBE against r²SCAN+rVV10": {"on_each_member's_sign": {"agree": 2, "disagree": 0, "too_close_to_tell": 1}, "on_each_pair's_order": {"agree": 3, "disagree": 0}, "mean_difference": 0.0167, "mean_absolute_difference_as_percent_of_the_mean_size": 15.6, "mean_absolute_difference_in_changes_between_members_as_percent_of_their_mean_size": 9.7}, "rev-vdW-DF2 against r²SCAN+rVV10": {"on_each_member's_sign": {"agree": 2, "disagree": 0, "too_close_to_tell": 1}, "on_each_pair's_order": {"agree": 3, "disagree": 0}, "mean_difference": -0.02, "mean_absolute_difference_as_percent_of_the_mean_size": 18.7, "mean_absolute_difference_in_changes_between_members_as_percent_of_their_mean_size": 9.7}, "HSE06 against r²SCAN+rVV10": {"on_each_member's_sign": {"agree": 2, "disagree": 0, "too_close_to_tell": 1}, "on_each_pair's_order": {"agree": 3, "disagree": 0}, "mean_difference": 0.0, "mean_absolute_difference_as_percent_of_the_mean_size": 6.2, "mean_absolute_difference_in_changes_between_members_as_percent_of_their_mean_size": 6.5}}}]}